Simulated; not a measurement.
{"reaction": "NbF5 + HBr → NbBrF4 + HF", "what": "Protolysis in the gas: the Br of HBr takes the place of F on Nb, and that leaves with its H.", "about": "One reaction of two uncharged molecules in the gas. The first is a precursor for atomic layer or chemical vapour deposition, a fragment of one or the product of its earlier exchanges, and the other a co-reactant, etchant, by-product or radical that it may meet. Such reactions run where doses overlap, and are only analogues of those on a surface. The reaction was listed by rule, so the same pair may react faster in another way, and its molecules may never have been made. Each is taken as a monomer, though some, such as BH3 and many of Al's, dimerise. Formulas show which atoms are joined, and no multiple bonds.", "method": {"program": "PySCF 2.15.1, in Gaussian basis sets with density fitting. Elements beyond Kr have scalar-relativistic core potentials, and lighter ones no relativity.", "search": "The learned potential OrbMol-v2 searched each molecule's shapes, conformers and spins. It sought the path from random guesses with the bonds half made, and by drawing the free molecules together, and followed each saddle down on both sides. Isomers of one complex are taken to interconvert freely.", "structures": "The lowest few forms of each molecule and the lowest path's saddles were relaxed in ωB97X-D3(BJ), in def2-TZVP with def2-SVP on C and H. So were that path's intermediates, and the reactants' complex and the deepest one where the potential binds them by over 34 kJ/mol, in one whole spin. That functional also gave the harmonic vibrations (by finite differences), the dipoles, the Mayer bond orders and the Hirshfeld charges, whose free atoms are spherical, spin-restricted Hartree–Fock ones.", "energies": "Single points on those structures in def2-TZVPD, with no counterpoise correction. ωB97M-V is the main method, and each molecule has the spin that is lowest in it. Open shells are unrestricted, and so is a singlet saddle, pair's complex or molecule with a partly filled d shell, where ωB97X-D3(BJ) finds that lower. Those states were tested for stability only in that functional, from which the others start. The d⁰ molecules of Cr, Ru and Os were tested too, unless a doubt says otherwise, but are taken as open shells only where all four functionals prefer that by 8 kJ/mol or more, since exact exchange favours it. Other singlet molecules are restricted and untested. r²SCAN has no exact exchange, and usually puts barriers too low. Spin–orbit coupling is left out, but for the levels of free O, OH and halogen atoms, which are from separate first-order PBE0 runs in our DFT code.", "CCSD(T)": "On restricted Hartree–Fock orbitals with a frozen core, in def2-TZVPP, plus MP2's change on going to def2-QZVPP. It isn't extrapolated to a complete basis. Transition metals' outer s and p shells, and the d shells of Ga to Br and In to I, are correlated in these valence bases with no counterpoise correction, which overbinds their saddles and complexes (by up to 26 kJ/mol, or 39%, in a few tests in MP2).", "thermal_terms": "Ideal gases at 1 bar, of rigid rotors with unscaled harmonic vibrations, each in one conformer. The entropy of modes under about 100 cm⁻¹ is damped by Grimme's formula. All the methods share these terms.", "rates": "Transition-state theory from the free reactants over each saddle, with Eckart's tunnelling. That is in series with their meeting, as hard spheres 5 Å across, and with the products' parting, by detailed balance with such a meeting (or for a single product, with its falling apart at kT/h). They're forward rates, in the limit of high pressure, with any complex in a steady state. An error of 10 kJ/mol changes one eightfold at 300 °C. The shared entropies' error can be tenfold too, and isn't in the spread."}, "known_errors": ["Against measurements on small molecules, ωB97M-V missed three of our five marks. Its reaction enthalpies are off by 7 kJ/mol on average (8%) in 27 cases with no transition metal, which passed, and by 20 (24%) in 14 with one, which missed. Its 16 rates of abstraction are off threefold on average, which passed. Its 12 other rates are off twentyfold, and their changes between like cases by 106%, which missed. The worst are its only two of transition metals: Ti(NMe2)4 with NH3 is ten million times too slow, for no known reason, and Fe(CO)4 with H2, which changes spin, 20,000 times too fast. Its 20 activation energies are off by 7 kJ/mol (42%), which missed. In that order CCSD(T), which lacks that Ti case, is off by 6%, 16%, elevenfold, eightfold and 21%. Four more cases have no calculated rate. Nearly all the rates are of silanes and germanes, and none is of Mo, W, Ru, Rh or Ir, nor of an exchange between centres, a silylation, an addition to an oxo or a transfer of O.", "In 47 random cases with a rate, most of them small, a separate search from other random starts gave one over ten times higher in 1 (2%), by 300,000 times, and over ten times lower in 2.", "DFT refines only the potential's lowest saddle for a stage, unless that fails. "], "molecules": {"NbF5": {"spin": "singlet", "reacting_bonds": ["Nb–F 1.87 Å, order 0.93"], "charges_e": ["Nb +1.16"], "dipole_D": 0.01, "symmetry_number": 6}, "HBr": {"spin": "singlet", "reacting_bonds": ["H–Br 1.42 Å, order 0.99"], "dipole_D": 0.95, "symmetry_number": 1}, "NbBrF4": {"spin": "singlet", "reacting_bonds": ["Nb–Br 2.40 Å, order 1.13"], "charges_e": ["Nb +1.02"], "dipole_D": 1.09, "symmetry_number": 2}, "HF": {"spin": "singlet", "reacting_bonds": ["H–F 0.93 Å, order 0.97"], "dipole_D": 1.9, "symmetry_number": 1}}, "reaction_enthalpy_at_298_K_kJ_mol": {"ωB97M-V": 35.8, "PW6B95-D3(BJ)": 26.7, "PBE0-D3(BJ)": 25.5, "r²SCAN-D4": 32.8, "CCSD(T)": 26.5, "range": "10.3 kJ/mol, 35% of their mean size", "signs": "agree"}, "of_which_zero_point_kJ_mol": 4.8, "reaction_entropy_at_298_K_J_mol_K": 5.3, "ωB97M-V_reaction_free_energy_at_1_bar_kJ_mol": {"100 °C": 34.0, "200 °C": 33.6, "300 °C": 33.2, "400 °C": 32.9}, "paths": [{"whole_spin": "singlet", "tries": 192, "path": "The lowest found. A lower one may exist.", "stages": [{"saddle_between": "the reactants' complex and the products' complex, by descents in DFT", "imaginary_mode_cm-1": "701i", "enthalpy_over_the_free_reactants_at_298_K_kJ_mol": {"ωB97M-V": 28.8, "PW6B95-D3(BJ)": 30.1, "PBE0-D3(BJ)": 23.6, "r²SCAN-D4": 16.8, "CCSD(T)": 26.0, "range": "13.3 kJ/mol, 53% of their mean size", "signs": "agree"}, "of_which_zero_point_kJ_mol": 0.1, "entropy_at_298_K_J_mol_K": -139.6, "parting": ["Nb–F 2.06 Å, order 0.51", "H–Br 1.64 Å, order 0.56"], "forming": ["Nb–Br 2.74 Å, order 0.58", "H–F 1.23 Å, order 0.35"], "charge_on_the_first_reactants_atoms_e": -0.03, "structure_Å": "Nb 0.00 0.00 0.00; F 0.17 1.55 1.01; F 0.62 -1.09 1.32; F 1.83 0.56 -0.77; F 0.07 -1.31 -1.31; F -1.82 -0.08 0.17; Br -0.26 1.72 -2.11; H 1.22 1.25 -1.59"}], "lowest_complexes_found": [{"what": "the products' complex", "enthalpy_over_the_free_reactants_at_298_K_kJ_mol": {"ωB97M-V": 3.8, "PW6B95-D3(BJ)": 0.9, "PBE0-D3(BJ)": 1.0, "r²SCAN-D4": 0.5, "range": "3.3 kJ/mol, of values near zero", "signs": "too near zero to tell"}, "entropy_at_298_K_J_mol_K": -121.8, "parting": ["Nb–F 2.39 Å, order 0.24", "H–Br 2.48 Å, order 0.05"], "forming": ["Nb–Br 2.51 Å, order 0.96", "H–F 0.95 Å, order 0.89"], "charge_on_the_first_reactants_atoms_e": -0.02}]}], "rates": {"°C": [100, 200, 300, 400], "log10_rate_constant_cm3_per_molecule_and_s": {"ωB97M-V": [-17.7, -16.7, -16.0, -15.5], "PW6B95-D3(BJ)": [-17.8, -16.8, -16.1, -15.6], "PBE0-D3(BJ)": [-16.9, -16.1, -15.5, -15.1], "r²SCAN-D4": [-16.1, -15.4, -14.9, -14.6], "CCSD(T)": [-17.2, -16.3, -15.7, -15.2], "range": [1.7, 1.4, 1.2, 1.0]}, "ωB97M-V_log10_chance_per_collision": [-8.2, -7.2, -6.6, -6.1], "ωB97M-V_limited_at_300_°C_by": "a saddle", "ωB97M-V_tunnelling_factor_at_the_highest_saddle": [1.0, 1.0, 1.0, 1.0]}, "run_times": ["search over shapes, conformers and spins, with the learned potential OrbMol-v2, 4 runs (2 to 6 atoms): 12 to 25 s each on 4 vCPUs (AMD EPYC).", "ωB97X-D3(BJ) relaxations and vibrations, and single points in four functionals, in PySCF, 2 runs (6 atoms): 133 to 273 s each on 8 vCPUs (AMD EPYC).", "ωB97X-D3(BJ) relaxations and vibrations, and single points in four functionals, in PySCF, 2 runs (2 atoms): 10 s each on 4 vCPUs (AMD EPYC).", "search for a reaction's path, with the learned potential OrbMol-v2, 2 runs (8 atoms): 84 to 259 s each on 16 vCPUs (AMD EPYC, Intel Xeon).", "ωB97X-D3(BJ) saddle search and vibrations, and single points in four functionals, in PySCF (8 atoms): 1,537 s on 8 vCPUs (AMD EPYC).", "ωB97X-D3(BJ) relaxation of a complex, its vibrations, and single points in four functionals, in PySCF (8 atoms): 710 s on 8 vCPUs (AMD EPYC).", "CCSD(T) in a triple-zeta basis, and MP2 in that and a quadruple-zeta one, in PySCF, 2 runs (6 to 8 atoms): 539 to 1,789 s each on 16 vCPUs (AMD EPYC, Intel Xeon).", "CCSD(T) in a triple-zeta basis, and MP2 in that and a quadruple-zeta one, in PySCF (6 atoms): 463 s on 8 vCPUs (AMD EPYC).", "CCSD(T) in a triple-zeta basis, and MP2 in that and a quadruple-zeta one, in PySCF, 2 runs (2 atoms): 4 to 6 s each on 4 vCPUs (AMD EPYC)."]}